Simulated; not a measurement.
{"title": "Sb dissolved in Ti₂AlC", "series": ["Guests in Ti₂AlC, between the sites", "Guests in Ti₂AlC, on the Al site", "Guests in Ti₂AlC, on the C site", "Guests in Ti₂AlC, on the Ti site", "Sb in conducting carbides, between the sites", "Sb in conducting carbides, on a metal's site", "Sb in conducting carbides, on a non-metal's site"], "method": "Plane-wave PAW DFT in our DFT code, in a neutral periodic cell of the ideal crystal, of fixed size, at 0 K, with no zero-point energy or spin–orbit coupling. The learned potential PET-OMat-S 1.0 proposed starting structures, and gives none of the values. r²SCAN relaxed them with quicker settings: a 2×2×2 k-mesh, a smearing of 0.2 eV, coarser grids, larger cores for a host's late metals, and plane waves that fade out around 390 eV. r²SCAN's energies are single points at those structures, on a 6×6×5 mesh (interpolated from a coarser one) with that cutoff at 390 eV and a search for lower electronic and magnetic states, and are extrapolated from a smearing of 0.1 eV to none. PBEsol, RPBE and optB86b-vdW gave single points on the coarse mesh, with spin only where r²SCAN has moments and with those structures stretched to each one's own lattice, and take r²SCAN's correction for the mesh.", "definitions": "A solution energy is that of putting one guest atom in the crystal, and is positive where that costs energy. The guest comes from rhombohedral Sb. A removed host atom joins its own pure element (hexagonal close-packed Ti; face-centred cubic Al; diamond), so energies for different sites aren't for one equilibrium. A relaxation volume is by how much the defect would swell the crystal at a fixed shape (which the bulk modulus also assumes), from the cell's pressure. The strain energy is roughly what that swelling would take off the solution energy, and hasn't been taken off.", "known_errors": "These solution energies haven't been checked against measurements. In tests, a final mesh 1.6 times as dense moved 9 solution energies by 0.03 eV on average (0.9% of their size, and 0.06 eV at most). Cells of twice the size moved 15 solution energies by 0.05 eV on average (1.4% of their size, and 0.19 eV at most). VASP in our DFT code's place moved 9 solution energies by 0.01 eV on average (0.3% of their size, and 0.03 eV at most).", "host": {"name": "Ti₂AlC", "structure": "layered MAX phase", "space_group": "P6_3/mmc (194)", "r²SCAN lattice constants, Å": [3.055, 3.055, 13.717], "r²SCAN bulk modulus, GPa": 147, "supercell": "128 sites, at least 12.22 Å from their images", "formation energy, eV per atom": {"r²SCAN": -0.83, "PBEsol": -0.77, "RPBE": -0.74, "optB86b-vdW": -0.77}, "r²SCAN mean Bader charges, e": {"Ti": 1.45, "Al": -0.82, "C": -2.07}}, "sites": {"on the Ti site": {"solution energy, eV": {"against pure Ti": {"r²SCAN": 4.36, "PBEsol": 4.01, "RPBE": 4.14, "optB86b-vdW": 4.09}}, "agreement": "r²SCAN, PBEsol, RPBE and optB86b-vdW put it from 4.01 to 4.36 eV, a spread of 8% of r²SCAN's value.", "in r²SCAN": {"guest's nearest atoms' distances, Å": {"C": [2.4, 2.41, 2.41], "Al": [2.89, 2.89, 2.89], "Ti": [3.08, 3.08, 3.08, 3.08, 3.08, 3.08]}, "guest's Bader charge, e": -0.1, "guest's Bader volume, Å³": 23.3, "guest's moment, μB": 0.0, "relaxation volume, Å³": 3.8, "those distances in the perfect crystal, Å": {"C": [2.1, 2.1, 2.1]}, "guest's distance from the site, Å": 0.38, "largest move of a host atom, Å": 0.34, "strain energy of the fixed cell, eV": 0.0, "atoms around the guest (x y z from it, Å)": "C 0.00 1.81 1.58; C -1.57 -0.91 1.58; C 1.57 -0.91 1.58; Al -1.81 1.04 -1.99; Al 1.81 1.04 -1.99; Al 0.00 -2.10 -1.99; Ti -1.52 2.65 0.38; Ti 1.53 2.65 0.38; Ti -3.06 -0.01 0.38; Ti 3.06 -0.01 0.38; Ti -1.53 -2.65 0.38; Ti 1.53 -2.65 0.38; Ti -1.51 0.87 2.67; Ti 1.51 0.87 2.67; Ti 0.00 -1.75 2.67"}}, "on the Al site": {"solution energy, eV": {"against pure Al": {"r²SCAN": -0.8, "PBEsol": -0.97, "RPBE": -0.68, "optB86b-vdW": -0.84}}, "agreement": "r²SCAN, PBEsol, RPBE and optB86b-vdW put it from -0.97 to -0.68 eV, a spread of 36% of r²SCAN's value.", "in r²SCAN": {"guest's nearest atoms' distances, Å": {"Ti": [2.89, 2.89, 2.89, 2.89, 2.89, 2.9], "Al": [3.19, 3.19, 3.19, 3.19, 3.19, 3.19]}, "guest's Bader charge, e": -1.4, "guest's Bader volume, Å³": 30.1, "guest's moment, μB": 0.0, "relaxation volume, Å³": 2.8, "those distances in the perfect crystal, Å": {"Ti": [2.89, 2.89, 2.89, 2.89, 2.89, 2.89], "Al": [3.05, 3.05, 3.05, 3.05, 3.05, 3.05]}, "guest's distance from the site, Å": 0.0, "largest move of a host atom, Å": 0.14, "strain energy of the fixed cell, eV": 0.0, "atoms around the guest (x y z from it, Å)": "Ti -1.55 -0.89 -2.27; Ti -1.55 -0.89 2.27; Ti 1.55 -0.89 2.27; Ti 1.55 -0.89 -2.27; Ti 0.00 1.79 -2.27; Ti 0.00 1.79 2.27; Al -1.62 2.74 0.00; Al 1.62 2.74 0.00; Al -1.57 -2.77 0.00; Al -3.19 0.03 0.00; Al 1.57 -2.77 0.00; Al 3.19 0.02 0.00"}}, "on the C site": {"solution energy, eV": {"against pure C": {"r²SCAN": 6.79, "PBEsol": 6.35, "RPBE": 6.39, "optB86b-vdW": 6.36}}, "agreement": "r²SCAN, PBEsol, RPBE and optB86b-vdW put it from 6.35 to 6.79 eV, a spread of 6% of r²SCAN's value.", "in r²SCAN": {"guest's nearest atoms' distances, Å": {"Ti": [2.45, 2.45, 2.45, 2.45, 2.45, 2.45], "C": [3.1, 3.1, 3.1, 3.1, 3.1, 3.1]}, "guest's Bader charge, e": -1.14, "guest's Bader volume, Å³": 22.8, "guest's moment, μB": 0.0, "relaxation volume, Å³": 26.0, "those distances in the perfect crystal, Å": {"Ti": [2.1, 2.1, 2.1, 2.1, 2.1, 2.1]}, "guest's distance from the site, Å": 0.0, "largest move of a host atom, Å": 0.34, "strain energy of the fixed cell, eV": 0.18, "atoms around the guest (x y z from it, Å)": "Ti 0.00 -2.07 -1.31; Ti 0.00 2.07 1.31; Ti 1.79 1.04 -1.31; Ti 1.79 -1.04 1.31; Ti -1.79 -1.04 1.31; Ti -1.79 1.04 -1.31; C -3.10 0.00 0.00; C 3.10 0.00 0.00; C -1.55 -2.69 0.00; C 1.55 -2.69 0.00; C -1.55 2.69 0.00; C 1.55 2.69 0.00"}}, "added, as an interstitial": {"solution energy, eV": {"r²SCAN": 0.03, "PBEsol": -0.09, "RPBE": 0.21, "optB86b-vdW": -0.04}, "agreement": "r²SCAN, PBEsol, RPBE and optB86b-vdW put it from -0.09 to 0.21 eV, and differ on its sign.", "in r²SCAN": {"form": "The guest is on a site of Al, 0.01 Å from its centre. Empty or shared sites: Al (3.0 Å from the guest), Al (3.1 Å from the guest). An atom of Al (3.4 Å from the guest) lies off the sites, 2.38 Å from an atom of Al. An atom of Al (3.5 Å from the guest) lies off the sites, 2.39 Å from an atom of Al. An atom of Al (3.7 Å from the guest) lies off the sites, 2.38 Å from an atom of Al.", "guest's nearest atoms' distances, Å": {"Ti": [2.88, 2.88, 2.89, 2.89, 2.9, 2.9], "Al": [3.14, 3.15, 3.17, 3.19, 3.37, 3.55, 3.71]}, "guest's moment, μB": 0.0, "relaxation volume, Å³": 14.1, "atoms around the guest (x y z from it, Å)": "Ti 0.02 -1.77 2.27; Ti 0.02 -1.77 -2.27; Ti -1.54 0.89 2.27; Ti -1.54 0.89 -2.27; Ti 1.56 0.89 -2.28; Ti 1.56 0.89 2.28; Al 1.56 2.72 0.00; Al -1.54 2.74 0.00; Al -3.17 -0.03 0.00; Al 3.19 -0.01 0.00; Al -0.04 -3.37 0.00", "strain energy of the fixed cell, eV": 0.05}}}, "run_times": ["r²SCAN relaxation of the perfect supercell, in our DFT code (128 atoms): 74 s on 16 vCPUs (AMD EPYC).", "r²SCAN single points at the full cutoff, on the fine mesh with a search for lower electronic states, and on the coarse mesh, in our DFT code (128 atoms): 352 s on 32 vCPUs (AMD EPYC).", "single points in PBEsol, RPBE, optB86b-vdW, in our DFT code (128 atoms): 175 s on 8 vCPUs (AMD EPYC).", "relaxations of a reference crystal or molecule in each functional, in our DFT code, 10 runs (1 to 8 atoms): 4 to 56 s each on 8 vCPUs (AMD EPYC, Intel Xeon).", "a search for single sites' forms with the learned potential PET-OMat-S 1.0, which only proposes structures, 3 runs (128 atoms): 57 to 116 s each on 4 vCPUs (Intel Xeon).", "r²SCAN relaxations of one site, in our DFT code, 3 runs (128 atoms): 92 to 136 s each on 8 vCPUs (AMD EPYC 9755).", "r²SCAN single points at the full cutoff, on the fine mesh with a search for lower electronic states, and on the coarse mesh, in our DFT code, 8 runs (128 to 129 atoms): 29 to 40 s each on one H100.", "single points in PBEsol, RPBE, optB86b-vdW, in our DFT code, 4 runs (128 to 129 atoms): 11 to 29 s each on one H100.", "a search for forms and paths with the learned potential PET-OMat-S 1.0, which only proposes structures, 2 runs (129 atoms): 2,359 to 2,914 s each on 8 vCPUs (AMD EPYC).", "a stretch of the search for the lowest path, which is many r²SCAN relaxations and elastic bands, in our DFT code (129 atoms): 503 s on one H100."]}